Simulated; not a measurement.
{"material": "C2/c ZnSiO₃(100) on P6₃/mmc InSe(0001)", "family": "junctions of semiconductors and insulators", "design": {"substrate": "InSe", "film": "ZnSiO3", "fit": 1}, "method": "One abrupt interface between two stoichiometric slabs in vacuum, at 0 K, with the film strained to the substrate. Indices are on the axes of each space group's standard setting. Each crystal was relaxed beforehand in r²SCAN+rVV10 in VASP. The learned potential PET-MAD ranked its faces and endings, and with D3 chose the arrangement, and but for magnetic metals and some other magnets set the film's thinning and inner displacements and each slab's far face, which DFT holds as they are. r²SCAN+rVV10 in our DFT code (PAW, 480 eV, dipole correction) relaxed up to 6 Å on each side of the interface, and the same atoms of each slab alone, for up to three pairs of endings. The values are those of the pair with the highest work of separation less the cost of its two cuts, which is the potential's less what the bare slabs gain in DFT. That pair's bare film is then compared, by its shape, with a table, made once beforehand, of the substrates that this library's calculations relaxed for the same cut of its face. Here the most like of them lies clearly above the lowest in a cell that tiles this one, of those with no more paired anions. So the film is also started from that lowest slab, strained to fit, and relaxed and run in the same way as the search's. It ends 0.10 J/m² lower, so the work of separation, the film's bare levels and the dipole are that film's. The field that carries the film's band edges to the interface in the joined cell is still fitted with the search's own film. Band edges are those of the unstrained bulk crystals in HSE06, plus any spin–orbit shift, lined up by the atoms' potentials in each slab's middle, and followed to the interface along any field there. The spin–orbit shifts of InSe and ZnSiO₃ are from r²SCAN in VASP.", "check_against_measurements": {"summary": "The valence offsets were compared with published measurements on 103 pairs, whatever face was measured, and the conduction offsets on 40, many of them derived from measured gaps. They were 0.91 and 0.93 eV off (root mean square). Half of the valence offsets were within 0.38 eV, but 19 missed by over 1 eV, and the worst by 3.9 eV. Sorted afterwards, those with a face that is said to be made neutral by a partly filled plane, or with a warning of a field, did no better than predicting no change, and those with a gap of over 6 eV were about 1.2 eV off. The work and the dipole are unchecked. About a fifth of the library was added after this comparison: most of its magnets, ordered alloys and semimetals, every crystal of over 24 atoms, and those with Pr, Nd or a noble gas.", "properties": {"valence offset": {"bar": "missed, with a mean error in a change of 0.92 eV, against a bar of 0.35 and 1.76 for predicting no change", "least_change_taken_as_resolved": "0.95 eV"}, "conduction offset": {"bar": "missed, with a mean error in a change of 0.70 eV, against a bar of 0.35 and 1.42 for predicting no change", "least_change_taken_as_resolved": "0.95 eV"}}}, "warnings": ["Nothing tests how far the two crystals would react in time, or whether this interface could be grown. Other faces, endings or oxygen contents can give very different values."], "caution": "Some of these results are doubtful; see the notes after them.", "substrate": {"formula": "InSe", "space_group": "P6_3/mmc", "lattice_lengths_A": [4.026, 4.026, 16.911], "face": "(0001)", "cells_in_the_ending": 1, "outer_planes_before_relaxing": "Se, In at 1.3 Å", "on_the_relaxed_bare_face": "each element's outermost atom lies at a depth of 0.0 Å for Se and 1.3 Å for In", "hse06_gap_eV": 1.12, "r2scan_rvv10_gap_without_spin_orbit_coupling_eV": 0.81, "spin_orbit_coupling_included": true, "bare_ionisation_energy_eV": 5.69, "bare_electron_affinity_eV": 4.57}, "film": {"formula": "ZnSiO3", "space_group": "C2/c", "lattice_lengths_A": [9.714, 9.108, 5.284], "face": "(100)", "cells_in_the_ending": 1, "outer_planes_before_relaxing": "Zn₂, O₆ at 1.2 Å, Si₂ at 1.8 Å, Si₂ at 2.8 Å (the cut goes through a plane of Zn₄, and leaves it partly filled, with Zn₂)", "on_the_relaxed_bare_face": "each element's outermost atom lies at a depth of 0.0 Å for Zn, 0.3 Å for O and 0.9 Å for Si", "note": "The lattice lengths are the unstrained crystal's, and the bare levels the strained film's.", "hse06_gap_eV": 5.55, "r2scan_rvv10_gap_without_spin_orbit_coupling_eV": 4.15, "spin_orbit_coupling_included": true, "bare_ionisation_energy_eV": 7.57, "bare_electron_affinity_eV": 2.02}, "fit": "2 cells of ZnSiO₃(100) on 7 of InSe(0001), with [01-1] along [5-4-10], in 98.2 Å² and 244 atoms; the film is strained by +1.3% and +0.8% in the plane and −0.7% along its normal", "values": {"valence_offset_eV": -1.3, "conduction_offset_eV": 3.13, "work_of_separation_J_per_m2": 0.38, "shortest_distance_across_A": 2.54, "interface_dipole_eV": null, "alignment": "straddling (type I), with the lower conduction edge in InSe and the higher valence edge in InSe"}, "standard_errors": {}, "definitions": {"valence_offset_eV": "The film's valence edge less the substrate's.", "conduction_offset_eV": "The film's conduction edge less the substrate's.", "work_of_separation_J_per_m2": "The energy to part the interface into two relaxed slabs, with the film still strained.", "shortest_distance_across_A": "The shortest distance between an atom of the substrate and one of the film.", "interface_dipole_eV": "How far joining raises the film's levels against the substrate's, from where a common vacuum level puts them."}, "search": ["the learned potential PET-MAD, with D3's dispersion, relaxed 32 placings, and has a work of separation of 0.52 J/m² for this one, against its own bare slabs", "InSe ends, before relaxing and in one cell of its face, in Se, In at 1.3 Å", "ZnSiO₃ ends, before relaxing and in one cell of its face, in Zn₂, O₆ at 1.2 Å, Si₂ at 1.8 Å, Si₂ at 2.8 Å (the cut goes through a plane of Zn₄, and leaves it partly filled, with Zn₂)"], "other_endings": [], "bonding": "shortest distance across 2.54 Å (Zn–Se, the film's atom first); contacts within 1.17 times their covalent radii and 0.7 Å of both atoms' shortest: Zn–Se 3.1 per nm² at 2.54–2.58 Å", "structure": {"cell_A": [[-2.013, 10.459, 0.0], [-8.051, -6.973, 0.0], [0.0, 0.0, 56.0]], "symbols": "Se In In Se Se In In Se Se In In Se Se In In Se Se In In Se Se In In Se Se In In Se Se In In Se Se In In Se Se In In Se Se In In Se Se In In Se Se In In Se Se In In Se Se In In Se Se In In Se Se In In Se Se In In Se Se In In Se Se In In Se Se In In Se Zn Zn O O O O O O Si Si Si Si O O O O O O Zn Zn Zn Zn O O O O O O Si Si Si Si O O O O O O Zn Zn Zn Zn O O O O O O Si Si Si Si O O O O O O Zn Zn Zn Zn O O O O O O Si Si Si Si O O O O O O Zn Zn Zn Zn O O O O O O Si Si Si Si O O O O O O Zn Zn Zn Zn O O O O O O Si Si Si Si O O O O O O Zn Zn Zn Zn O O O O O O Si Si Si Si O O O O O O Zn Zn Zn Zn O O O O O O Si Si Si Si O O O O O O Zn Zn", "substrate_atoms": 84, "positions_from_the_learned_potential_A": [[-6.03, -1.16, 7.32], [-4.02, -2.32, 8.59], [-4.03, -2.32, 11.39], [-6.04, -1.16, 12.65], [-4.03, -2.32, 15.78], [-6.04, -1.16, 17.05], [-6.04, -1.16, 19.84], [-4.03, -2.32, 21.11], [-6.04, -1.16, 24.24], [-4.03, -2.32, 25.5], [-4.08, -2.24, 28.29], [-6.04, -1.16, 29.65], [-8.04, 2.33, 7.32], [-6.03, 1.17, 8.59], [-6.04, 1.16, 11.39], [-8.05, 2.32, 12.65], [-6.04, 1.16, 15.78], [-8.05, 2.32, 17.05], [-8.05, 2.32, 19.84], [-6.04, 1.16, 21.11], [-8.05, 2.32, 24.24], [-6.03, 1.16, 25.55], [-6.01, 1.17, 28.38], [-8.06, 2.33, 29.59], [-4.02, 2.33, 7.32], [-2.01, 1.17, 8.59], [-2.01, 1.16, 11.39], [-4.03, 2.32, 12.65], [-2.01, 1.16, 15.78], [-4.03, 2.32, 17.05], [-4.03, 2.32, 19.84], [-2.01, 1.16, 21.11], [-4.03, 2.32, 24.24], [-2.02, 1.16, 25.54], [-2.11, 1.19, 28.39], [-4.05, 2.33, 29.74], [-6.03, 5.82, 7.32], [-4.02, 4.66, 8.59], [-4.03, 4.65, 11.39], [-6.04, 5.81, 12.65], [-4.03, 4.65, 15.78], [-6.04, 5.81, 17.05], [-6.04, 5.81, 19.84], [-4.03, 4.65, 21.11], [-6.04, 5.81, 24.24], [-4.03, 4.64, 25.49], [-4.0, 4.51, 28.28], [-6.03, 5.8, 29.42], [-8.04, -4.64, 7.32], [-8.05, 4.66, 8.59], [-8.05, 4.65, 11.39], [-8.05, -4.65, 12.65], [-8.05, 4.65, 15.78], [-8.05, -4.65, 17.05], [-8.05, -4.65, 19.84], [-8.05, 4.65, 21.11], [-8.05, -4.65, 24.24], [-8.05, 4.65, 25.47], [-8.05, 4.56, 28.24], [-8.0, -4.59, 29.47], [-2.01, 5.82, 7.32], [-8.05, -2.32, 8.59], [-8.05, -2.32, 11.39], [-2.01, 5.81, 12.65], [-8.05, -2.32, 15.78], [-2.01, 5.81, 17.05], [-2.01, 5.81, 19.84], [-8.05, -2.32, 21.11], [-2.01, 5.81, 24.24], [-8.05, -2.32, 25.46], [-7.93, -2.26, 28.21], [-1.97, 5.78, 29.4], [-2.01, -1.16, 7.32], [-2.01, 8.14, 8.59], [-2.01, 8.13, 11.39], [-2.01, -1.16, 12.65], [-2.01, 8.13, 15.78], [-2.01, -1.16, 17.05], [-2.01, -1.16, 19.84], [-2.01, 8.13, 21.11], [-2.01, -1.16, 24.24], [-2.01, 8.14, 25.5], [-1.98, 8.18, 28.29], [-2.02, -1.21, 29.57], [-1.79, 5.78, 48.68], [-8.13, 4.25, 48.33], [-5.22, -1.18, 48.36], [-6.37, 3.61, 48.4], [-8.17, -1.89, 48.22], [-3.1, 4.4, 48.17], [-7.74, 1.47, 48.08], [-4.85, 1.43, 48.12], [-4.28, -0.13, 47.64], [-6.32, 2.2, 47.67], [-8.1, -1.95, 46.64], [-3.09, 4.48, 46.53], [-1.63, 5.07, 46.07], [-4.34, 5.4, 46.08], [-4.33, -0.05, 46.01], [-6.3, 2.25, 46.03], [-7.32, -0.75, 45.88], [-3.21, 2.94, 45.99], [-4.74, 1.91, 44.84], [-7.89, 0.91, 44.88], [-5.74, -1.02, 44.88], [-6.85, 3.87, 44.92], [-5.31, 3.65, 43.79], [-9.39, -0.01, 43.79], [-8.25, 2.96, 43.76], [-6.24, 0.62, 43.76], [-2.99, 4.94, 43.59], [-8.36, -2.45, 43.59], [-4.55, 4.91, 43.11], [-1.52, 5.51, 43.11], [-8.24, 2.96, 42.13], [-6.23, 0.62, 42.13], [-4.77, 1.19, 41.65], [-7.44, 1.61, 41.65], [-4.53, 4.91, 41.48], [-1.51, 5.51, 41.48], [-7.48, 4.22, 41.45], [-6.42, -0.84, 41.45], [-7.92, -1.83, 40.37], [-3.01, 4.18, 40.37], [-5.92, 3.92, 40.37], [-5.01, -1.58, 40.37], [-8.48, -0.13, 39.29], [-4.51, 3.18, 39.29], [-6.39, -2.56, 39.26], [-6.39, 5.55, 39.26], [-6.16, 1.16, 39.09], [-8.51, 2.48, 39.09], [-7.72, 1.13, 38.61], [-4.69, 1.72, 38.61], [-6.38, -2.57, 37.63], [-6.38, 5.55, 37.63], [-7.94, -2.6, 37.15], [-2.56, 4.8, 37.15], [-7.72, 1.12, 36.98], [-4.7, 1.73, 36.98], [-5.64, -1.31, 36.93], [-6.57, 4.09, 36.96], [-8.08, 3.13, 35.85], [-6.23, 0.41, 35.79], [-9.13, 0.19, 35.86], [-5.21, 3.33, 35.83], [-3.62, 3.04, 34.82], [-7.74, -0.57, 34.78], [-6.62, 2.35, 34.72], [-4.58, 0.06, 34.7], [-6.36, 6.09, 34.62], [-6.72, -3.02, 34.54], [-2.9, 4.28, 34.07], [-7.94, -2.02, 34.11], [-6.63, 2.36, 33.07], [-4.5, 0.16, 33.05], [-8.22, 2.3, 32.63], [-5.81, 1.02, 32.57], [-2.88, 4.31, 32.48], [-7.99, -1.99, 32.46], [-5.94, 3.62, 32.4], [-4.36, -1.25, 32.3], [-6.14, 5.37, 31.9], [-1.74, 5.7, 31.95], [-4.81, -2.94, 48.68], [-3.09, 2.51, 48.33], [-2.2, 7.54, 48.36], [-1.34, 1.87, 48.4], [-5.15, 6.83, 48.22], [-6.11, -4.32, 48.17], [-2.71, -0.28, 48.08], [-9.88, 3.17, 48.12], [-9.32, 1.61, 47.64], [-1.28, 0.45, 47.67], [-5.08, 6.77, 46.64], [-6.11, -4.24, 46.53], [-4.65, -3.64, 46.07], [-7.36, -3.32, 46.08], [-9.36, 1.69, 46.01], [-1.26, 0.51, 46.03], [-4.3, 7.97, 45.88], [-8.25, 4.69, 45.99], [-9.77, 3.66, 44.84], [-2.86, -0.83, 44.88], [-2.72, 7.69, 44.88], [-1.81, 2.13, 44.92], [-8.33, -5.06, 43.79], [-4.36, -1.75, 43.79], [-3.22, 1.22, 43.76], [-3.22, 9.34, 43.76], [-6.01, -3.78, 43.59], [-5.34, 6.26, 43.59], [-7.57, -3.8, 43.11], [-4.54, -3.21, 43.11], [-3.21, 1.21, 42.13], [-3.21, 9.33, 42.13], [-9.8, 2.93, 41.65], [-2.41, -0.14, 41.65], [-7.55, -3.81, 41.48], [-4.53, -3.21, 41.48], [-2.45, 2.47, 41.45], [-3.4, 7.88, 41.45], [-4.9, 6.88, 40.37], [-6.03, -4.54, 40.37], [-0.88, 2.18, 40.37], [-1.99, 7.14, 40.37], [-3.44, -1.87, 39.29], [-7.53, -5.54, 39.29], [-3.37, 6.15, 39.26], [-1.36, 3.81, 39.26], [-1.12, -0.59, 39.09], [-3.48, 0.74, 39.09], [-2.69, -0.61, 38.61], [-9.73, 3.47, 38.61], [-3.36, 6.15, 37.63], [-1.35, 3.81, 37.63], [-4.92, 6.12, 37.15], [-5.58, -3.92, 37.15], [-2.7, -0.64, 36.99], [-9.72, 3.46, 36.99], [-2.62, 7.42, 36.96], [-1.55, 2.34, 36.99], [-3.06, 1.4, 35.88], [-3.2, 9.13, 35.88], [-4.09, -1.53, 35.81], [-8.21, -5.36, 35.89], [-6.63, -5.62, 34.86], [-4.68, 8.11, 34.78], [-1.57, 0.6, 34.84], [-9.67, 1.79, 34.72], [-1.34, 4.4, 34.64], [-3.71, 5.61, 34.65], [-5.91, -4.38, 34.13], [-4.87, 6.62, 34.17], [-1.55, 0.81, 33.22], [-9.69, 1.81, 33.09], [-3.08, 0.92, 32.69], [-0.94, -0.67, 32.65], [-5.88, -4.43, 32.5], [-4.88, 6.71, 32.54], [-0.68, 2.02, 32.76], [-2.11, 7.48, 32.31], [-7.6, -3.8, 31.86], [-2.57, -1.87, 32.17]], "relaxed_positions_A": [[-6.03, -1.16, 7.32], [-4.02, -2.32, 8.59], [-4.03, -2.32, 11.39], [-6.04, -1.16, 12.65], [-4.03, -2.32, 15.78], [-6.04, -1.16, 17.05], [-6.04, -1.16, 19.84], [-4.03, -2.32, 21.11], [-6.04, -1.16, 24.24], [-4.03, -2.32, 25.51], [-4.08, -2.21, 28.3], [-6.04, -1.15, 29.68], [-8.04, 2.33, 7.32], [-6.03, 1.17, 8.59], [-6.04, 1.16, 11.39], [-8.05, 2.32, 12.65], [-6.04, 1.16, 15.78], [-8.05, 2.32, 17.05], [-8.05, 2.32, 19.84], [-6.04, 1.16, 21.11], [-8.05, 2.32, 24.24], [-6.03, 1.16, 25.55], [-6.0, 1.17, 28.38], [-8.05, 2.34, 29.58], [-4.02, 2.33, 7.32], [-2.01, 1.17, 8.59], [-2.01, 1.16, 11.39], [-4.03, 2.32, 12.65], [-2.01, 1.16, 15.78], [-4.03, 2.32, 17.05], [-4.03, 2.32, 19.84], [-2.01, 1.16, 21.11], [-4.03, 2.32, 24.24], [-2.02, 1.16, 25.54], [-2.12, 1.21, 28.38], [-4.04, 2.35, 29.76], [-6.03, 5.82, 7.32], [-4.02, 4.66, 8.59], [-4.03, 4.65, 11.39], [-6.04, 5.81, 12.65], [-4.03, 4.65, 15.78], [-6.04, 5.81, 17.05], [-6.04, 5.81, 19.84], [-4.03, 4.65, 21.11], [-6.04, 5.81, 24.24], [-4.02, 4.64, 25.5], [-4.0, 4.51, 28.29], [-6.03, 5.82, 29.4], [-8.04, -4.64, 7.32], [-8.05, 4.66, 8.59], [-8.05, 4.65, 11.39], [-8.05, -4.65, 12.65], [-8.05, 4.65, 15.78], [-8.05, -4.65, 17.05], [-8.05, -4.65, 19.84], [-8.05, 4.65, 21.11], [-8.05, -4.65, 24.24], [-8.05, 4.65, 25.48], [-8.05, 4.58, 28.24], [-8.01, -4.58, 29.44], [-2.01, 5.82, 7.32], [-8.05, -2.32, 8.59], [-8.05, -2.32, 11.39], [-2.01, 5.81, 12.65], [-8.05, -2.32, 15.78], [-2.01, 5.81, 17.05], [-2.01, 5.81, 19.84], [-8.05, -2.32, 21.11], [-2.01, 5.81, 24.24], [-8.04, -2.32, 25.47], [-7.91, -2.23, 28.21], [-1.97, 5.8, 29.39], [-2.01, -1.16, 7.32], [-2.01, 8.14, 8.59], [-2.01, 8.13, 11.39], [-2.01, -1.16, 12.65], [-2.01, 8.13, 15.78], [-2.01, -1.16, 17.05], [-2.01, -1.16, 19.84], [-2.01, 8.13, 21.11], [-2.01, -1.16, 24.24], [-2.01, 8.14, 25.5], [-1.99, 8.2, 28.28], [-2.02, -1.17, 29.57], [-1.81, 5.77, 48.65], [-8.14, 4.25, 48.3], [-5.23, -1.18, 48.33], [-6.39, 3.61, 48.37], [-8.19, -1.89, 48.19], [-3.11, 4.4, 48.14], [-7.76, 1.46, 48.05], [-4.87, 1.42, 48.09], [-4.3, -0.14, 47.61], [-6.33, 2.19, 47.64], [-8.12, -1.95, 46.61], [-3.11, 4.48, 46.5], [-1.65, 5.07, 46.04], [-4.36, 5.39, 46.05], [-4.35, -0.05, 45.97], [-6.31, 2.25, 46.0], [-7.33, -0.75, 45.85], [-3.23, 2.94, 45.95], [-4.76, 1.91, 44.81], [-7.91, 0.91, 44.85], [-5.75, -1.03, 44.85], [-6.86, 3.87, 44.88], [-5.32, 3.65, 43.75], [-9.41, -0.01, 43.76], [-8.27, 2.96, 43.73], [-6.26, 0.62, 43.73], [-3.0, 4.93, 43.56], [-8.38, -2.45, 43.56], [-4.57, 4.91, 43.08], [-1.54, 5.5, 43.08], [-8.26, 2.95, 42.1], [-6.25, 0.62, 42.1], [-4.79, 1.18, 41.62], [-7.46, 1.6, 41.62], [-4.55, 4.9, 41.45], [-1.53, 5.5, 41.45], [-7.5, 4.21, 41.42], [-6.44, -0.84, 41.42], [-7.93, -1.84, 40.34], [-3.03, 4.17, 40.34], [-5.93, 3.92, 40.34], [-5.03, -1.58, 40.34], [-8.49, -0.13, 39.25], [-4.52, 3.18, 39.26], [-6.41, -2.57, 39.23], [-6.41, 5.55, 39.23], [-6.17, 1.15, 39.06], [-8.53, 2.48, 39.06], [-7.74, 1.13, 38.58], [-4.71, 1.72, 38.58], [-6.39, -2.57, 37.6], [-6.4, 5.55, 37.6], [-7.95, -2.6, 37.12], [-2.58, 4.79, 37.12], [-7.73, 1.13, 36.94], [-4.72, 1.71, 36.95], [-5.66, -1.32, 36.89], [-6.58, 4.09, 36.91], [-8.08, 3.12, 35.83], [-6.23, 0.39, 35.79], [-9.13, 0.17, 35.84], [-5.22, 3.33, 35.8], [-3.63, 3.02, 34.78], [-7.75, -0.57, 34.74], [-6.61, 2.37, 34.66], [-4.6, 0.05, 34.67], [-6.35, 6.05, 34.59], [-6.7, -3.01, 34.5], [-2.9, 4.26, 34.04], [-7.94, -2.02, 34.08], [-6.64, 2.35, 33.02], [-4.52, 0.15, 33.03], [-8.23, 2.28, 32.58], [-5.82, 1.0, 32.53], [-2.9, 4.3, 32.45], [-7.99, -1.99, 32.43], [-5.96, 3.57, 32.27], [-4.38, -1.26, 32.26], [-6.14, 5.35, 31.9], [-1.75, 5.7, 31.96], [-4.83, -2.94, 48.65], [-3.11, 2.5, 48.3], [-2.21, 7.54, 48.33], [-1.35, 1.86, 48.37], [-5.17, 6.83, 48.19], [-6.13, -4.32, 48.14], [-2.72, -0.28, 48.05], [-9.9, 3.17, 48.09], [-9.33, 1.61, 47.61], [-1.3, 0.45, 47.64], [-5.1, 6.76, 46.61], [-6.13, -4.24, 46.5], [-4.67, -3.65, 46.04], [-7.38, -3.32, 46.05], [-9.38, 1.69, 45.97], [-1.28, 0.51, 46.0], [-4.32, 7.96, 45.85], [-8.26, 4.68, 45.95], [-9.79, 3.65, 44.81], [-2.87, -0.84, 44.85], [-2.74, 7.69, 44.85], [-1.83, 2.13, 44.88], [-8.34, -5.06, 43.75], [-4.37, -1.76, 43.76], [-3.24, 1.22, 43.73], [-3.24, 9.33, 43.73], [-6.02, -3.78, 43.56], [-5.36, 6.26, 43.56], [-7.59, -3.81, 43.08], [-4.56, -3.21, 43.08], [-3.22, 1.21, 42.1], [-3.23, 9.33, 42.1], [-9.82, 2.93, 41.62], [-2.43, -0.14, 41.62], [-7.57, -3.81, 41.45], [-4.55, -3.21, 41.45], [-2.47, 2.47, 41.42], [-3.42, 7.88, 41.42], [-4.91, 6.88, 40.34], [-6.05, -4.54, 40.34], [-0.9, 2.18, 40.34], [-2.01, 7.13, 40.34], [-3.46, -1.87, 39.25], [-7.54, -5.54, 39.26], [-3.39, 6.15, 39.23], [-1.38, 3.81, 39.23], [-1.14, -0.59, 39.06], [-3.5, 0.73, 39.06], [-2.7, -0.62, 38.58], [-9.74, 3.46, 38.58], [-3.37, 6.14, 37.6], [-1.37, 3.81, 37.6], [-4.94, 6.12, 37.12], [-5.6, -3.92, 37.12], [-2.72, -0.64, 36.95], [-9.74, 3.45, 36.95], [-2.64, 7.41, 36.92], [-1.56, 2.34, 36.95], [-3.07, 1.39, 35.87], [-3.19, 9.14, 35.88], [-4.09, -1.54, 35.78], [-8.22, -5.36, 35.88], [-6.65, -5.62, 34.84], [-4.69, 8.11, 34.71], [-1.58, 0.6, 34.81], [-9.67, 1.79, 34.7], [-1.33, 4.38, 34.59], [-3.69, 5.6, 34.63], [-5.91, -4.39, 34.11], [-4.87, 6.59, 34.15], [-1.56, 0.81, 33.2], [-9.7, 1.81, 33.07], [-3.09, 0.91, 32.66], [-0.94, -0.66, 32.63], [-5.88, -4.45, 32.47], [-4.87, 6.67, 32.51], [-0.71, 2.01, 32.7], [-2.13, 7.48, 32.3], [-7.6, -3.81, 31.85], [-2.58, -1.88, 32.31]], "largest_force_eV_per_A": 0.074}, "notes_on_the_results": {"warnings": ["ZnSiO₃'s bare levels, and so the dipole, are those of its partly filled plane, and may be far from a real surface's. So may the line-up, where the crystals hardly bond.", "The joined cell has rearranged, moving an atom of Zn in ZnSiO₃ by 1.9 Å, and another search could end elsewhere.", "Alone, the slab of ZnSiO₃ has rearranged, moving an atom of Zn by 2.9 Å. Its bare levels are that slab's, and the work is measured against it.", "The joined cell is the search's own, and wasn't started again from the lower bare film, so it may not be the lowest. A lower one would have a higher work, and could have another line-up and dipole.", "The comparison with measurements had each search's own bare slabs and joined cell, so it doesn't test a work that is found this way."], "why_null": "Values of interface_dipole_eV that aren't known to be sound are left out."}, "run_times": ["structure search with the learned potential PET-MAD and D3 (244 atoms): 1,227 s on 16 vCPUs (AMD EPYC).", "r²SCAN+rVV10 potentials and edges of a bulk crystal in our DFT code, 2 runs (8 to 20 atoms): 7 to 8 s each on 16 vCPUs (AMD EPYC, Intel Xeon).", "HSE06 band edges of a bulk crystal in our DFT code, 2 runs (8 to 20 atoms): 13 to 14 s each on 16 vCPUs (AMD EPYC, Intel Xeon).", "r²SCAN+rVV10 relaxation of a slab in our DFT code, 3 runs (84 to 244 atoms): 153 to 861 s each on 16 vCPUs (AMD EPYC, Intel Xeon).", "r²SCAN+rVV10 single point of a slab in our DFT code, 3 runs (84 to 244 atoms): 53 to 200 s each on 16 vCPUs (AMD EPYC, Intel Xeon).", "r²SCAN+rVV10 relaxation of the film that starts from the table's slab in our DFT code (160 atoms): 139 s on 16 vCPUs (Intel Xeon).", "r²SCAN+rVV10 single point of the film that starts from the table's slab in our DFT code (160 atoms): 57 s on 16 vCPUs (Intel Xeon).", "HSE06 band edges of InSe, at listed points and over the zone, in our DFT code (8 atoms): 12 s on 16 vCPUs (Intel Xeon).", "HSE06 band edges of ZnSiO₃, at listed points and over the zone, in our DFT code (20 atoms): 12 s on 16 vCPUs (AMD EPYC)."]}